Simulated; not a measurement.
{"formula": "SrZr3O4F6", "space_group": "Fm-3m", "property": "infrared spectrum", "method": {"name": "r²SCAN, from the harmonic vibrations at Γ and the Born charges", "program": "dft", "known_error": "In our tests of r²SCAN on 200 measured infrared and Raman lines of 41 crystals, half of the frequencies were within 1.6% and nine in ten within 7%, soft ones worst, but no intensity was compared with a measurement."}, "notes": ["Only a few kinds of bond are examined in naming a mode's motion, so it may also stretch others.", "The lines are at their harmonic, transverse frequencies. Stability away from Γ wasn't calculated. Intensities are areas, averaged over directions and for a mole of the formula as it's written. A relative one has the largest as 100, and is null where symmetry forbids the line. Only the main shares of the kinetic energy are given.", "The remaining notes are on the crystal's structure and ground state.", "The gap in r²SCAN is typically 20 to 30% too narrow, by our tests."], "values": {"infrared_active_lines": 7, "strongest_line_cm-1": 386, "its_intensity_km_per_mol": 5653, "total_intensity_km_per_mol": 8749, "highest_polar_longitudinal_frequency_cm-1": 665, "lines": [{"frequency_cm-1": 86, "symmetry": "T2g", "relative_intensity": null, "raman_active": true, "kinetic_energy": "Sr 88%"}, {"frequency_cm-1": 100, "symmetry": "T1u", "relative_intensity": 8, "raman_active": false, "kinetic_energy": "Sr 77%, F 16%"}, {"frequency_cm-1": 118, "symmetry": "T1g", "relative_intensity": null, "raman_active": false, "kinetic_energy": "Zr 52%, F 45%"}, {"frequency_cm-1": 148, "symmetry": "T2u", "relative_intensity": null, "raman_active": false, "kinetic_energy": "F 91%"}, {"frequency_cm-1": 169, "symmetry": "Eu", "relative_intensity": null, "raman_active": false, "kinetic_energy": "F 93%"}, {"frequency_cm-1": 176, "symmetry": "Eg", "relative_intensity": null, "raman_active": true, "kinetic_energy": "Zr 97%"}, {"frequency_cm-1": 191, "symmetry": "T1g", "relative_intensity": null, "raman_active": false, "kinetic_energy": "F 57%, Zr 40%"}, {"frequency_cm-1": 204, "symmetry": "T1u", "relative_intensity": 31, "raman_active": false, "kinetic_energy": "F 58%, Zr 39%"}, {"frequency_cm-1": 221, "symmetry": "T2u", "relative_intensity": null, "raman_active": false, "kinetic_energy": "Zr 89%"}, {"frequency_cm-1": 226, "symmetry": "T2g", "relative_intensity": null, "raman_active": true, "kinetic_energy": "F 79%, Zr 19%"}, {"frequency_cm-1": 232, "symmetry": "Eg", "relative_intensity": null, "raman_active": true, "kinetic_energy": "F 97%"}, {"frequency_cm-1": 253, "symmetry": "T2g", "relative_intensity": null, "raman_active": true, "kinetic_energy": "O 41%, Zr 38%"}, {"frequency_cm-1": 299, "symmetry": "T1u", "relative_intensity": 0, "raman_active": false, "kinetic_energy": "F 74%, Zr 24%"}, {"frequency_cm-1": 307, "symmetry": "A2u", "relative_intensity": null, "raman_active": false, "kinetic_energy": "O 51%, F 49%"}, {"frequency_cm-1": 318, "symmetry": "A1g", "relative_intensity": null, "raman_active": true, "kinetic_energy": "Zr 56%, F 41%"}, {"frequency_cm-1": 322, "symmetry": "A2g", "relative_intensity": null, "raman_active": false, "kinetic_energy": "F 100%", "motion": "stretches Zr–F"}, {"frequency_cm-1": 336, "symmetry": "T1u", "relative_intensity": 9, "raman_active": false, "kinetic_energy": "Zr 47%, F 34%, O 15%"}, {"frequency_cm-1": 345, "symmetry": "T2g", "relative_intensity": null, "raman_active": true, "kinetic_energy": "F 100%"}, {"frequency_cm-1": 356, "symmetry": "T2u", "relative_intensity": null, "raman_active": false, "kinetic_energy": "F 95%", "motion": "stretches Zr–F"}, {"frequency_cm-1": 375, "symmetry": "A1g", "relative_intensity": null, "raman_active": true, "kinetic_energy": "F 57%, Zr 43%"}, {"frequency_cm-1": 380, "symmetry": "T1g", "relative_intensity": null, "raman_active": false, "kinetic_energy": "F 62%, O 38%", "motion": "stretches Zr–F"}, {"frequency_cm-1": 386, "symmetry": "T1u", "relative_intensity": 100, "raman_active": false, "kinetic_energy": "F 48%, Zr 28%, O 24%", "motion": "stretches Zr–F"}, {"frequency_cm-1": 409, "symmetry": "Eu", "relative_intensity": null, "raman_active": false, "kinetic_energy": "O 93%", "motion": "stretches Zr–O"}, {"frequency_cm-1": 422, "symmetry": "Eg", "relative_intensity": null, "raman_active": true, "kinetic_energy": "F 91%", "motion": "stretches Zr–F"}, {"frequency_cm-1": 428, "symmetry": "T1g", "relative_intensity": null, "raman_active": false, "kinetic_energy": "O 55%, F 37%", "motion": "stretches Zr–O and Zr–F"}, {"frequency_cm-1": 430, "symmetry": "A2u", "relative_intensity": null, "raman_active": false, "kinetic_energy": "F 51%, O 49%"}, {"frequency_cm-1": 449, "symmetry": "T2g", "relative_intensity": null, "raman_active": true, "kinetic_energy": "O 58%, Zr 35%"}, {"frequency_cm-1": 497, "symmetry": "T1u", "relative_intensity": 0, "raman_active": false, "kinetic_energy": "O 64%, F 31%"}, {"frequency_cm-1": 545, "symmetry": "T2g", "relative_intensity": null, "raman_active": true, "kinetic_energy": "O 97%", "motion": "stretches Zr–O"}, {"frequency_cm-1": 570, "symmetry": "A1g", "relative_intensity": null, "raman_active": true, "kinetic_energy": "O 97%"}, {"frequency_cm-1": 573, "symmetry": "T2u", "relative_intensity": null, "raman_active": false, "kinetic_energy": "O 95%", "motion": "stretches Zr–O"}, {"frequency_cm-1": 624, "symmetry": "T1u", "relative_intensity": 7, "raman_active": false, "kinetic_energy": "O 82%, F 17%", "motion": "stretches Zr–O"}, {"frequency_cm-1": 674, "symmetry": "Eg", "relative_intensity": null, "raman_active": true, "kinetic_energy": "O 88%", "motion": "stretches Zr–O"}]}, "structure": {"cell": {"a": 10.927}, "sites": [["Sr", "8c", 0.25, 0.25, 0.25], ["Zr", "24e", 0.278, 0, 0], ["O", "32f", 0.3839, 0.3839, 0.3839], ["F", "48h", 0, 0.1646, 0.1646]], "relaxed_in": "r²SCAN", "starting_structure": "a guess, made by putting other elements into another crystal's structure, and relaxing or resizing it with learned potentials"}, "ground_state": {"method": "r²SCAN", "program": "dft", "energy_above_hull_meV_per_atom": 0, "magnetic_order": "none"}, "notes_on_the_results": {"notes": ["By symmetry, the optical modes are 3A1g + 4Eg + 6T2g, seen in Raman spectra alone; 7T1u, seen in infrared spectra alone; and A2g + 2A2u + 2Eu + 4T1g + 4T2u, seen in neither.", "The Born charges, as means over directions and each element's atoms, are 2.68 for Sr, 4.91 for Zr, −2.11 for O and −1.49 for F. A line's dipole needn't follow from the mean Born charges, since their principal values run from −2.85 to −0.78 for F. A flat surface's strongest phonon polariton, at which the permittivity is −1, lies at 552 cm⁻¹."]}, "run_times": {"this_property": ["r²SCAN DFPT Γ-point phonons, permittivity and Born charges with their ground state (28 atoms, 3×3×3 k-mesh, further k-points of its own for the field's response): 40 s on 16 vCPUs (Intel Xeon)."]}}